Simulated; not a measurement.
{"series": "Wet etching by water, helped by H₃PO₄, with 3 further water molecules: Si–OSiH₃, with OH or CH₃ on the centre", "what_changes": "the number of CH₃ groups on the centre", "about": "These values are gathered from the members' own records, and the series may have further members that aren't given here. A pair of members is compared in the methods that have both. The methods disagree on it if two put it in opposite orders, each by more than any stated margin, and it's otherwise too close to tell if one is within that margin. Signs are counted likewise. A percentage is null where the mean size is within the margin. Agreement between methods doesn't show that they're right.", "quantities": [{"quantity": "the free-energy barrier at 25 °C, in kJ/mol, as the largest rise from the separate reactants, their complex or an intermediate", "methods_and_checks": ["Each cluster is a free molecule, whose name gives the bond that breaks after a dash, or as atoms 1 and 2 of its SMILES, and one step's rate isn't a film's etch rate. The functionals' values are def2-TZVPD single points by PySCF 2.15.1, in SMD water unless another continuum is named, on B3LYP-D4's structures, which a learned potential proposed, and with B3LYP-D4's vibrations. Any CCSD(T) is Psi4 1.11's DLPNO, with MP2's correction to the basis limit and ωB97M-V's solvation. The separate reactants are the cluster alone, and the etchant with its waters, each at 1 mol/L but for water, which is pure. Every method's barrier is along the path whose top is the lowest found by ωB97M-V, though it may start from a minimum beside that path, and every method's highest free energy is on that same path, which needn't be the lowest by the other methods. These calculations missed their check against measurements. ωB97M-V's barriers are 13 kJ/mol (17%) off on average for molecules in water, and order 49 of 53 clearly different pairs rightly, but its differences are about as far off as the measured ones are large. Against films' etch rates it's 27 kJ/mol (30%) off for Si, Ge and their compounds, and 44 (54%) too low for metals' oxides. It orders only 24 of 35 clear pairs of films rightly, and wrongly makes nitride faster than silica in dilute HF, and Ge slower than Si in H₂O₂.", "Water's own path also runs in such a bath, so a barrier above water's doesn't mean that this etchant slows the step."], "members": [{"member": "Si(OH)₃–OSiH₃", "note": "Associative.", "ωB97M-V": 82.8, "PBE0-D3(BJ)": 79.6, "r²SCAN-D4": 73.4, "LC-ωPBE-D3(BJ)": 83.2, "CCSD(T)": 94.7, "ωB97M-V in C-PCM": 85.5}, {"member": "Si(CH₃)(OH)₂–OSiH₃", "note": "Associative. Its record lists a doubt.", "ωB97M-V": 94.3, "PBE0-D3(BJ)": 92.6, "r²SCAN-D4": 88.9, "LC-ωPBE-D3(BJ)": 91.1}, {"member": "Si(CH₃)₂(OH)–OSiH₃", "note": "Associative.", "ωB97M-V": 99.7, "PBE0-D3(BJ)": 98.8, "r²SCAN-D4": 94.6, "LC-ωPBE-D3(BJ)": 98.3, "ωB97M-V in C-PCM": 107.0}, {"member": "Si(CH₃)₃–OSiH₃", "note": "Direct.", "ωB97M-V": 99.6, "PBE0-D3(BJ)": 102.2, "r²SCAN-D4": 101.8, "LC-ωPBE-D3(BJ)": 100.4, "ωB97M-V in C-PCM": 110.5}]}, {"quantity": "the path's highest free energy above the separate reactants at 25 °C, in kJ/mol", "methods_and_checks": ["Each cluster is a free molecule, whose name gives the bond that breaks after a dash, or as atoms 1 and 2 of its SMILES, and one step's rate isn't a film's etch rate. The functionals' values are def2-TZVPD single points by PySCF 2.15.1, in SMD water unless another continuum is named, on B3LYP-D4's structures, which a learned potential proposed, and with B3LYP-D4's vibrations. Any CCSD(T) is Psi4 1.11's DLPNO, with MP2's correction to the basis limit and ωB97M-V's solvation. The separate reactants are the cluster alone, and the etchant with its waters, each at 1 mol/L but for water, which is pure. Every method's barrier is along the path whose top is the lowest found by ωB97M-V, though it may start from a minimum beside that path, and every method's highest free energy is on that same path, which needn't be the lowest by the other methods. These calculations missed their check against measurements. ωB97M-V's barriers are 13 kJ/mol (17%) off on average for molecules in water, and order 49 of 53 clearly different pairs rightly, but its differences are about as far off as the measured ones are large. Against films' etch rates it's 27 kJ/mol (30%) off for Si, Ge and their compounds, and 44 (54%) too low for metals' oxides. It orders only 24 of 35 clear pairs of films rightly, and wrongly makes nitride faster than silica in dilute HF, and Ge slower than Si in H₂O₂.", "Water's own path also runs in such a bath, so a barrier above water's doesn't mean that this etchant slows the step."], "members": [{"member": "Si(OH)₃–OSiH₃", "ωB97M-V": 82.8, "PBE0-D3(BJ)": 79.6, "r²SCAN-D4": 73.4, "LC-ωPBE-D3(BJ)": 83.2, "CCSD(T)": 94.7, "ωB97M-V in C-PCM": 85.5}, {"member": "Si(CH₃)(OH)₂–OSiH₃", "ωB97M-V": 94.3, "PBE0-D3(BJ)": 92.6, "r²SCAN-D4": 88.9, "LC-ωPBE-D3(BJ)": 91.1}, {"member": "Si(CH₃)₂(OH)–OSiH₃", "ωB97M-V": 99.7, "PBE0-D3(BJ)": 98.8, "r²SCAN-D4": 94.6, "LC-ωPBE-D3(BJ)": 98.3, "ωB97M-V in C-PCM": 107.0}, {"member": "Si(CH₃)₃–OSiH₃", "ωB97M-V": 99.6, "PBE0-D3(BJ)": 102.2, "r²SCAN-D4": 101.8, "LC-ωPBE-D3(BJ)": 100.4, "ωB97M-V in C-PCM": 110.5}]}]}